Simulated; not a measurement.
{"property": "nucleation of a metal on a surface: a small cluster, flat against heaped", "metal": "W", "atoms": 3, "substrate": "θ-TaN(0001), with a full layer of NH in the places of the next N", "series": ["W clusters on θ-TaN(0001), with a full layer of NH in the places of the next N, by the number of atoms", "Clusters of 3 atoms on θ-TaN(0001), with a full layer of NH in the places of the next N, by the metal", "Clusters of 3 W atoms, by the substrate"], "slab": "The slab was cut from the bulk crystal, with 7 atomic layers, and Ta outermost on both sides before its top was covered. The lowest 3 are held at the bulk's places. Its cell has 108 atoms. θ-TaN has the structure of WC, and isn't the usual hexagonal phase, ε. Barrier films are mostly cubic or amorphous. The full, ordered layer is an idealised ending.", "method": "Plane-wave PAW DFT, with a dipole correction, a 3×3 k-mesh and 0.15 eV of Gaussian smearing, from which the energies are extrapolated to none. PBEsol (cutoff 510 eV) chose the structures. r²SCAN+rVV10 (510 eV) and RPBE (510 eV) relaxed those again wherever they give a value, with no wider search. All are on r²SCAN+rVV10's lattice. In the DFT code each final energy had a search for lower electronic states with collinear spins, which doesn't try every magnetic order. There is no spin–orbit, zero-point or thermal term, and no vibrations were calculated. The free atom is in each method's lowest state, which needn't be the real atom's.", "search": "The learned potentials PET-MAD-S v1.6.0 and PET-OMat-S v1.0.0 (with D3) and a third one relaxed 454 random, grown and altered starts, some of them as deep as the lone adatom, and any that split or came within 4.3 Å of its periodic image was dropped. PBEsol at 450 eV on a 2×2 k-mesh shifted off Γ began to relax 25 of their low structures, and went on with 7, of which 5 had the full settings. A potential also chose some of the relaxations' steps, but every structure here ends on DFT's own forces (at most 0.06 eV/Å, or 0.08 in the other relaxed methods).", "definitions": "A cluster is heaped if an atom sits on top of others, or stands over 1.2 Å above one and clearly further from the slab, so an upright one counts. Any other is called flat, and can be tilted, puckered or even three-dimensional. Either may be a saddle. One under which a bond of the slab has parted counts apart, as reacted. Reactions, alloying and defects weren't searched for. But for their difference, the energies are of the lower of flat and heaped, and a positive binding is a gain.", "known_errors": "This method missed our own marks against measurements. In r²SCAN+rVV10, dimers' binding on metals had a median error of 47% (0.09 eV; always guessing the measured median gives 34%), too strong in 6 of 14, with the right sign in 10 of 11 changes over 0.1 eV. Lone atoms' binding, nearly all on metals, had a median error of 26% (0.53 eV; always guessing the measured median gives 15%), too strong in 21 of 26, with the right sign in 48 of 62 changes over 0.1 eV. Whether the flat cluster of six is the lower gave the observed wetting in 50 of 59 pairs, and wrongly said 'wets' in 9 and 'does not wet' in 0, while guessing that metals alone are wetted gets 50. No nitride, silica or passivated face was among these. A search of twice the effort from another seed, on 25 random pairs of this sort, ended over 0.1 eV lower for 8 of 129 structures and as much higher for 1 (by at most 1.2 eV, or 11% of that one's binding against free atoms). It found 6 forms that the first hadn't, and missed 3. With a denser mesh (and a metal one layer thicker) or a wider sheet, the binding per atom of 12 clusters of four against free atoms moved by at most 0.09 eV (2%). Heaped less flat moved by at most 0.11 eV (10% of its mean size), but for one case whose new search missed the lowest heap, by 2.0 eV.", "doubts": ["Some of these results are doubtful; see the notes after them."], "energies_eV": {"heaped less flat, for the whole cluster (positive if flat is lower)": {"PBEsol": -3.19, "r²SCAN+rVV10": -2.74, "RPBE": -3.05}, "binding per atom, against lone adatoms": {"PBEsol": 0.8, "r²SCAN+rVV10": 0.66, "RPBE": 0.86}, "binding of the last atom, against a lone adatom": {"PBEsol": 1.75, "r²SCAN+rVV10": 1.58, "RPBE": 2.09}, "energy per atom over the bulk metal": {"PBEsol": 3.26, "r²SCAN+rVV10": 3.33, "RPBE": 3.22}, "binding per atom, against free atoms": {"PBEsol": 5.89, "r²SCAN+rVV10": 5.02, "RPBE": 4.44}}, "agreement_on_the_sign": {"heaped less flat, for the whole cluster (positive if flat is lower)": "all 3 methods agree", "binding per atom, against lone adatoms": "all 3 methods agree"}, "reacted_over_the_lowest_intact_in_PBEsol_eV": -4.87, "structures_in_PBEsol": {"surface_cell_ang": [[10.15, 0.0], [-5.07, 8.79]], "flat": {"shape": "planar", "raised_atoms": 0, "distances_between_neighbours_ang": [2.29, 2.35, 2.53], "each_atom's_nearest_in_the_slab_ang": ["N 2.03, H 2.20", "N 2.08, N 2.18, H 2.35", "N 2.17, N 2.19, H 2.37, H 2.47"], "heights_over_the_clean_slab's_highest_atom_but_H_ang": [2.01, 1.61, 1.8], "largest_move_of_a_slab_atom_but_H_ang": 0.24, "bader_charge_e": 1.58, "atoms'_Hirshfeld_moments_muB": [-0.1, 1.0, 0.9], "moment_of_the_cell_muB": 2.1, "work_function_eV": 3.77, "binding_within_the_cluster_lifted_off_and_frozen_eV": 10.61, "binding_of_that_frozen_cluster_to_the_slab_eV": 3.87, "distance_to_its_periodic_image_ang": 7.7, "atoms_from_its_middle_ang": ["W -1.21 0.42 0.20", "W 0.22 -1.41 -0.20", "W 0.99 0.99 -0.01"], "nearest_slab_atoms_ang": ["N -1.39 1.11 -1.69", "N 1.17 -0.34 -1.71", "N -1.36 -1.78 -1.65", "N 1.19 2.48 -1.60", "H -1.60 2.06 -1.21", "H 2.16 -0.64 -1.27", "H 1.22 -3.56 -0.73", "H 0.84 3.25 -0.98", "H -1.87 -2.48 -1.05", "N 1.14 -3.24 -1.72", "Ta 0.28 -1.80 -3.03", "H 3.79 1.08 -0.77", "H -4.01 -0.35 -0.75", "Ta 0.29 1.14 -3.03", "N 3.71 1.12 -1.79"]}, "heaped": {"shape": "planar", "raised_atoms": 1, "distances_between_neighbours_ang": [2.38, 2.38, 2.59], "each_atom's_nearest_in_the_slab_ang": ["N 3.20, H 3.34, H 3.47, H 3.47, N 3.57, N 3.57", "N 1.99, N 2.06, N 2.10", "N 1.99, N 2.06, N 2.10"], "heights_over_the_clean_slab's_highest_atom_but_H_ang": [3.07, 1.11, 1.11], "largest_move_of_a_slab_atom_but_H_ang": 0.76, "bader_charge_e": 1.64, "atoms'_Hirshfeld_moments_muB": [0.9, 0.0, 0.0], "moment_of_the_cell_muB": 1.0, "work_function_eV": 3.12, "binding_within_the_cluster_lifted_off_and_frozen_eV": 10.13, "binding_of_that_frozen_cluster_to_the_slab_eV": 7.54, "distance_to_its_periodic_image_ang": 8.0, "atoms_from_its_middle_ang": ["W 0.26 0.00 1.31", "W -0.13 1.29 -0.65", "W -0.13 -1.29 -0.65"], "nearest_slab_atoms_ang": ["N 1.59 -1.51 -1.64", "N 1.59 1.51 -1.64", "N -1.59 0.00 -1.30", "N -1.02 -2.94 -1.60", "N -1.02 2.94 -1.60", "H 2.37 -1.57 -0.95", "H 2.37 1.57 -0.95", "H -1.32 3.61 -0.86", "H -1.32 -3.61 -0.86", "H -2.43 0.00 -0.68", "Ta 0.82 0.00 -2.98", "Ta -1.89 1.46 -2.95", "Ta -1.89 -1.46 -2.95", "Ta 0.70 2.96 -2.97", "Ta 0.70 -2.95 -2.97"]}, "reacted": {"shape": "planar", "distances_between_neighbours_ang": [2.59, 3.08], "each_atom's_nearest_in_the_slab_ang": ["H 1.76, H 1.79, N 1.94, H 1.99, N 2.08", "H 1.84, N 1.84, N 1.91, N 2.03", "H 1.78, H 1.87, N 1.95, N 1.99, H 2.02, N 2.10"], "heights_over_the_clean_slab's_highest_atom_but_H_ang": [1.34, 0.97, 1.11], "slab_bonds_parted": {"H–N": 5}, "largest_move_of_a_slab_atom_but_H_ang": 0.22, "bader_charge_e": 4.96, "atoms'_Hirshfeld_moments_muB": [0.0, 0.5, 0.0], "moment_of_the_cell_muB": 0.7, "work_function_eV": 4.2, "distance_to_its_periodic_image_ang": 5.3, "atoms_from_its_middle_ang": ["W -0.77 -0.63 0.20", "W -0.77 2.43 -0.17", "W 1.53 -1.80 -0.03"], "nearest_slab_atoms_ang": ["H -1.73 -0.41 1.65", "H 2.23 -2.92 1.17", "H -0.21 -2.17 0.93", "H -0.37 1.16 1.10", "N 0.84 2.61 -1.05", "H 0.88 -0.68 1.32", "N -1.74 1.06 -1.06", "N -1.75 -1.79 -1.00", "N 0.80 -3.29 -1.03", "N 3.26 -1.77 -1.02", "N -1.72 4.06 -0.93", "N 0.73 -0.25 -1.20", "H 0.31 -4.00 -0.41", "H -2.03 4.69 -0.14", "Ta -0.06 1.16 -2.46", "Ta -0.06 4.12 -2.35", "Ta -0.06 -1.79 -2.40", "Ta -2.61 2.61 -2.34", "Ta 2.48 -3.27 -2.37", "Ta 2.47 -0.30 -2.37", "Ta -2.60 -0.34 -2.34"]}}, "lone_adatom": {"binding_against_the_free_atom_eV": {"PBEsol": 5.09, "r²SCAN+rVV10": 4.36, "RPBE": 3.58}, "in_PBEsol": {"each_atom's_nearest_in_the_slab_ang": ["N 1.88, N 1.95, N 2.01"], "heights_over_the_clean_slab's_highest_atom_but_H_ang": [0.93], "largest_move_of_a_slab_atom_but_H_ang": 0.54, "bader_charge_e": 0.99, "atoms'_Hirshfeld_moments_muB": [0.6], "moment_of_the_cell_muB": 0.7, "work_function_eV": 2.93}}, "free_atom's_unpaired_electrons": {"PBEsol": 6.0, "r²SCAN+rVV10": 6.0, "RPBE": 6.0}, "bulk_metal_cohesive_energy_eV": {"PBEsol": 9.14, "r²SCAN+rVV10": 8.35, "RPBE": 7.66}, "clean_slab_in_PBEsol": {"work_function_eV": 2.85}, "other_runs": "Those of the lone adatom, the clean slab and the other references are in this pair's record of two atoms, and each smaller cluster's in its own.", "notes_on_the_results": {"doubts": ["With 1, 2 and 3 W a reacted structure lies lower in PBEsol, so the intact ones that the energies use are only metastable.", "The program questioned the state or energy of the clean slab in r²SCAN+rVV10 (lower_energy_magnetic_state).", "The clean slab is magnetic in r²SCAN+rVV10, which may be an artefact, and the energies there include whatever of that magnetism the metal quenches."]}, "run_times": ["relaxations with a learned potential, and not DFT, 4 runs (111 atoms): 1 to 9 s each on one shared H100.", "search for a cluster's structures on the learned potential PET-MAD-S v1.6.0 (111 atoms): 1,101 s on 8 vCPUs (AMD EPYC).", "search for a cluster's structures on the learned potential PET-OMat-S v1.0.0 (111 atoms): 1,095 s on 8 vCPUs (AMD EPYC).", "PBEsol points of a first look at a cluster, in the DFT code, 6 runs (111 atoms): 136 to 270 s each on 16 vCPUs (AMD EPYC).", "PBEsol points of a first look at a cluster (first steps chosen on PET-MAD-S v1.6.0, corrected to them), in the DFT code, 6 runs (111 atoms): 184 to 359 s each on 16 vCPUs (AMD EPYC).", "PBEsol points of a first look at a cluster (first steps chosen on PET-OMat-S v1.0.0, corrected to them), in the DFT code, 9 runs (111 atoms): 196 to 334 s each on 16 vCPUs (AMD EPYC).", "PBEsol points that relax a cluster (first steps chosen on PET-OMat-S v1.0.0, corrected to them), in the DFT code (111 atoms): 318 s on 16 vCPUs (AMD EPYC).", "PBEsol points that relax a cluster, with the search for lower states (first steps chosen on PET-OMat-S v1.0.0, corrected to them), in the DFT code (111 atoms): 878 s on 32 vCPUs (AMD EPYC).", "PBEsol points that relax a cluster, with the search for lower states, in the DFT code, 2 runs (111 atoms): 649 to 1,083 s each on 32 vCPUs (AMD EPYC).", "search for a cluster's structures at the lone adatom's depth, on the learned potential PET-MAD-S v1.6.0, 3 runs (111 atoms): 153 to 289 s each on 16 vCPUs (AMD EPYC).", "search for a cluster's structures at the lone adatom's depth, on the learned potential PET-OMat-S v1.0.0, 3 runs (111 atoms): 85 to 164 s each on 16 vCPUs (AMD EPYC).", "PBEsol points that relax a cluster (first steps chosen on PET-MAD-S v1.6.0, corrected to them), in the DFT code (111 atoms): 158 s on 8 vCPUs (AMD EPYC).", "PBEsol points that relax a cluster, with the search for lower states (first steps chosen on PET-MAD-S v1.6.0, corrected to them), in the DFT code (111 atoms): 878 s on 32 vCPUs (Intel Xeon).", "PBEsol points of a first look at a cluster (first steps chosen on PET-MAD-S v1.6.0, corrected to them), in the DFT code, 2 runs (111 atoms): 22 to 26 s each on one H100.", "PBEsol points of a first look at a cluster (first steps chosen on PET-OMat-S v1.0.0, corrected to them), in the DFT code, 2 runs (111 atoms): 24 to 28 s each on one H100.", "PBEsol points that relax a cluster (first steps chosen on PET-MAD-S v1.6.0, corrected to them), in the DFT code, 2 runs (111 atoms): 26 to 29 s each on one H100.", "PBEsol points that relax a cluster (first steps chosen on PET-OMat-S v1.0.0, corrected to them), in the DFT code (111 atoms): 24 s on one H100.", "PBEsol points that relax a cluster, with the search for lower states (first steps chosen on PET-MAD-S v1.6.0, corrected to them), in the DFT code (111 atoms): 60 s on one H100.", "r²SCAN+rVV10 points that relax a cluster, with the search for lower states (first steps chosen on PET-OMat-S v1.0.0, corrected to them), in the DFT code (111 atoms): 5,311 s on 32 vCPUs (AMD EPYC).", "RPBE points that relax a cluster, with the search for lower states (first steps chosen on PET-OMat-S v1.0.0, corrected to them), in the DFT code (111 atoms): 961 s on 32 vCPUs (AMD EPYC).", "PBEsol single points of a cluster lifted off its slab, with the search for lower states, in the DFT code, 2 runs (3 atoms): 28 to 35 s each on 8 vCPUs (AMD EPYC).", "r²SCAN+rVV10 points that relax a cluster, with the search for lower states, in the DFT code (111 atoms): 1,850 s on 32 vCPUs (AMD EPYC).", "RPBE points that relax a cluster, with the search for lower states, in the DFT code (111 atoms): 894 s on 32 vCPUs (AMD EPYC)."]}